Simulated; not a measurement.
{"capacitor": "A film of polar (Pca2₁) Hf₀.₅Zr₀.₅O₂ (001), 8 cation planes thick, at the polar bulk's lattice, between Si-ended MoSi₂(001) electrodes, polarised upwards, with one O moved from the film's outermost layer into the electrode at the bottom face", "model": "It's a periodic stack at 0 K, which starts as one domain with abrupt, coherent interfaces, though the search may move their outermost anions. One slab of the electrode joins the film's top to the next image's bottom, which shorts the capacitor. The cell's area is 52.8 Å², each plane has 4 of the film's cations, and the electrodes are strained onto it. The alloy is one ordered arrangement, with the same composition in every layer, so its gap can differ from a random alloy's. Unless a change is named, the film starts stoichiometric, with each face ending in half of a plane of O, one for each outermost cation. Polarisation is counted from the cubic fluorite's, with every O kept between its two planes of cations.", "method": "Plane-wave PAW DFT in VASP 6.6.1 at 520 eV, with 4 irreducible k-points, Gaussian smearing of 0.15 eV and no spin. For each face the learned potential PET-MAD proposed structures, from a basin-hopping search of the registry and the outermost atoms' places, at one orientation of the electrode. Where it found several low ones, they were ranked by three DFT steps each, in a film of 6 cation planes whose middle was held as in the bulk. The whole stack's atoms and its third cell vector were then relaxed in r²SCAN+rVV10, with PET-MAD proposing the steps. Every other method is a single point on that structure. In that relaxed stack PET-MAD tried 12 anions to take and 24 places for the atom. After three DFT steps its best starts had 0.55 eV, 0.00 eV, 0.00 eV, 0.10 eV and 0.53 eV over the one that was relaxed in r²SCAN+rVV10, as a neutral cell. The defect repeats every 53 Å² (1.9×10¹⁴ cm⁻²), with its nearest image 7.3 Å away. A defect can trade electrons with the electrodes, and a charged one is then a sheet of charge, which can cost more than a dilute one would. No atom enters or leaves the cell. Where atoms took each other's sites, the defect is given where it ended. The emptied site is carried with the cation planes beside it. The bands' shifts are those of the electrostatic potential at the cations. A barrier is the distance from the Fermi level to the film's band edge, extrapolated to its outermost cations along the straight line of the electrostatic potential at its middle's atoms, whose slope is the field. In a polar (001) fluorite that line is fitted with a tail from each face, which falls to 31% a plane, so its field is the one that the middle would have without the faces' distortions. r²SCAN+rVV10's edges are those of a crystal that repeats the film's middle, on a Γ-centred mesh and without spin–orbit coupling. A layer's offset is null where it lacks a fifth or more of the bulk's anions. The outermost layer has the O on both sides of the outermost cations.", "known_errors": "Against measurements of which electrode takes more oxygen from Hf₀.₅Zr₀.₅O₂, three of four pairs are in the right order, which just misses our mark. TiN rightly comes before RuO₂, Mo and Pt, but W wrongly comes after Pt, by 0.3 eV (9%). Faces of nearly the same energy can have very different barriers, and the search can miss a lower one. Between HfO₂, Hf₀.₅Zr₀.₅O₂ and ZrO₂ on one electrode, beyond the usual shift between those films, 30% of the barriers differed by over 0.25 eV (14% of their mean), and the worst by 2.5 eV, which can reverse the change on switching. So such a difference may come from the face that was found, and not from the film or electrode.", "numerical_checks": "The relaxation took 5 DFT points, and left a largest force of 0.023 eV/Å. A single point with spin kept some moments, but changed the energy by under 0.005 eV a cell, which is too little to tell whether the stack is magnetic.", "the_film's_bulk": {"lattice": "stress-free", "atoms_in_its_cell": 12, "that_cell's_r²SCAN+rVV10_edges_A": [5.245, 5.035, 5.057], "angles_deg": [90.0, 90.0, 90.0], "gaps_eV": {"r²SCAN+rVV10": 4.59, "PBEsol": 4.03, "LDA": 3.97, "RPBE": 4.14, "TASK": 5.33, "HSE06": 5.75}, "the_polar_phase's_r²SCAN+rVV10_polarisation_across_the_film_uC_per_cm2": 54.7, "its_PBEsol_optical_permittivity": 5.22}, "the_electrodes": {"crystal": "tetragonal MoSi₂", "face": "Si-ended MoSi₂(001)", "r²SCAN+rVV10_bulk_a_b_c_A": [3.198, 3.198, 7.811], "principal_strains_to_fit_the_film_percent": [3.7, -0.4], "atomic_planes": 9, "atoms_in_its_first_plane": {"Si": 5}}, "energy_to_make_it_eV": {"r²SCAN+rVV10": 3.76, "PBEsol": 3.41, "LDA": 3.31, "RPBE": 3.46, "the_methods_agree_in_sign": "yes", "PBEsol_on_a_finer_k-mesh": 3.41}, "without_the_defect": {"outcome": "It stays polar, with 116% of the bulk's polarisation across its middle.", "r²SCAN+rVV10_barriers_at_the_bottom_and_top_eV": {"for_electrons": [1.44, 2.4], "for_holes": [3.18, 2.22]}, "r²SCAN+rVV10_upward_field_MV_per_cm": 5.5}, "r²SCAN+rVV10_surroundings": {"the_emptied_site": {"height_above_the_bottom_cation_plane_A": -1.75, "its_nearest_atoms_before_A": "Si 1.70; Zr 2.08; Mo 2.37; O 2.63; O 2.70; Si 2.77; Si 2.77; O 2.78", "and_after_A": "Zr 2.17; Mo 2.20; Si 2.38; Si 2.52; O 2.64; O 2.67; O 2.67; Si 2.79"}, "the_moved_or_added_atom": {"height_above_the_bottom_cation_plane_A": -4.95, "its_nearest_atoms_A": "Si 1.80; Si 1.82; Mo 2.09; Mo 2.09; Si 2.58; Si 2.64; Si 2.84; Si 2.85", "Bader_charge_e": -1.58, "depth_past_the_electrode's_first_plane_of_metal_A": 2.17}, "electrons_that_the_electrode's_own_atoms_gain_at_the_bottom_and_top_by_Bader": [-0.39, 0.08], "cation_planes_from_the_bottom": {"height_A": [0.0, 2.5, 5.03, 7.55, 10.07, 12.58, 15.07, 17.47], "cations'_offset_above_their_layer's_anions_A": [null, 0.33, 0.34, 0.34, 0.35, 0.35, 0.37, null], "that_offset_in_the_bulk_A": [0.29, 0.29, 0.29, 0.29, 0.29, 0.29, 0.29, 0.29], "states_at_the_Fermi_level_per_eV_and_cation": [0.034, 0.0012, 9.2e-05, 9.9e-06, 3.2e-05, 0.00037, 0.0085, 0.11], "cations'_mean_Bader_charge_e": [2.51, 2.67, 2.67, 2.67, 2.67, 2.67, 2.66, 2.39], "that_offset_without_the_defect_A": [null, 0.32, 0.33, 0.33, 0.33, 0.34, 0.35, null], "the_defect's_shift_of_the_bands_against_the_Fermi_level_eV": [-0.2, -0.24, -0.2, -0.17, -0.13, -0.09, -0.05, -0.02]}}, "r²SCAN+rVV10_structure": {"formula": "O64Zr16Hf16Si30Mo15", "cell_A": [[5.247, 5.035, 0.0], [-5.244, 5.035, 0.0], [0.833, 3.009, 33.008]], "only_these_atoms_are_printed": "those within 4.5 Å of the defect", "the_emptied_site_x_y_z_A": [-2.97, 6.58, -1.75], "atoms_x_y_z_A": "Mo -0.96 7.91 -8.06; Mo -2.03 4.92 -8.05; Si -3.21 6.93 -6.87; Si 0.22 5.90 -6.84; Si 1.13 8.94 -6.81; Si -0.96 2.87 -6.80; Si 3.21 4.92 -6.80; Si -0.92 8.03 -5.54; Si -2.06 4.80 -5.54; Si 1.15 3.88 -5.45; Si 2.17 6.95 -5.45; Si 0.10 0.86 -5.43; O -1.56 6.43 -4.95; Mo 3.23 4.92 -4.28; Mo -0.99 2.89 -4.26; Mo 1.11 8.94 -4.21; Mo 0.26 5.91 -4.05; Mo 1.96 1.91 -3.90; Si 1.09 3.94 -2.87; Si -0.96 8.20 -2.81; Si -2.10 4.64 -2.81; Si 2.17 6.97 -2.75; Si 0.04 0.82 -2.67; O -1.82 4.28 -1.19; O 1.06 4.05 -1.19; O -1.20 8.49 -1.17; Zr 2.40 7.72 -0.07; Hf 4.94 5.13 0.00; Zr 2.38 2.80 0.02; Hf -0.27 5.03 0.05; O 0.64 6.77 0.57; O 0.64 1.75 0.66; O -1.96 6.15 0.68; O -3.98 4.14 1.00; O -1.31 3.67 1.20; O 3.87 3.73 1.26; O 1.27 4.14 1.27; Zr -2.56 5.10 2.46"}, "notes_on_the_results": {"doubts": ["At one face or both, the electrode's atoms moved by a median of up to 0.5 Å against the film, so the energy includes its sliding or rearranging."]}, "run_times": ["r²SCAN+rVV10 relaxation of the film's bulk crystal in VASP (12 atoms): 974 s on 32 vCPUs (AMD EPYC).", "r²SCAN+rVV10, PBEsol, LDA, RPBE, TASK band edges of the film's bulk crystal in VASP (12 atoms): 110 s on 32 vCPUs (AMD EPYC).", "HSE06 band edges of the film's bulk crystal in VASP (12 atoms): 2,856 s on 32 vCPUs (AMD EPYC).", "r²SCAN+rVV10 Berry phases and PBEsol optical permittivity of the film's bulk crystal in VASP (12 atoms): 1,084 s on 32 vCPUs (AMD EPYC).", "r²SCAN+rVV10 relaxation of an electrode's bulk crystal in VASP (6 atoms): 698 s on 16 vCPUs (AMD EPYC).", "search for an interface's structure with the learned potential PET-MAD, 2 runs (93 atoms): 440 to 482 s each on 32 vCPUs (AMD EPYC).", "first relaxation of a capacitor with the learned potential PET-MAD, 8 runs (117 to 141 atoms): 17 to 98 s each on 8 vCPUs (AMD EPYC, Intel Xeon).", "r²SCAN+rVV10 relaxation of a capacitor in VASP, with steps from PET-MAD, 14 runs (117 to 141 atoms): 1,327 to 10,515 s each on 32 vCPUs (AMD EPYC, Intel Xeon).", "search for a defect's site with the learned potential PET-MAD, 3 runs (141 atoms): 316 to 341 s each on 32 vCPUs (AMD EPYC, Intel Xeon).", "r²SCAN+rVV10 single point of a capacitor in VASP, with Bader charges by critic2, 2 runs (141 atoms): 821 to 1,013 s each on 32 vCPUs (AMD EPYC, Intel Xeon).", "PBEsol, LDA, RPBE single points of a capacitor in VASP, 2 runs (141 atoms): 1,294 to 1,742 s each on 32 vCPUs (AMD EPYC, Intel Xeon).", "PBEsol single point of a capacitor in VASP, 2 runs (141 atoms): 976 to 1,114 s each on 32 vCPUs (AMD EPYC).", "r²SCAN+rVV10 single point of a capacitor with spin in VASP, 2 runs (141 atoms): 2,782 to 3,448 s each on 32 vCPUs (AMD EPYC).", "TASK single point of a capacitor in VASP (141 atoms): 970 s on 32 vCPUs (AMD EPYC).", "r²SCAN+rVV10 band edges and Berry phase of a crystal that repeats the film's middle in VASP (12 atoms): 82 s on 32 vCPUs (AMD EPYC)."]}